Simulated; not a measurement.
{"property": "nucleation of a metal on a surface: a small cluster, flat against heaped", "metal": "Ru", "atoms": 2, "substrate": "α-cristobalite SiO₂(101) with 4.9 F per nm²", "series": ["Ru clusters on α-cristobalite SiO₂(101) with 4.9 F per nm², by the number of atoms", "Clusters of 2 atoms on α-cristobalite SiO₂(101) with 4.9 F per nm², by the metal", "Clusters of 2 Ru atoms, by the substrate"], "slab": "The slab was cut from the bulk crystal, with two sheets of tetrahedra. Its lowest layers are held at the bulk's places, and their cut bonds are capped with H. Its top was annealed with the learned potential PET-MAD-S 1.6, and r²SCAN+rVV10 then chose among several forms. Its cell has 104 atoms.", "method": "Plane-wave PAW DFT, with a dipole correction, a 2×2 k-mesh and 0.03 eV of Gaussian smearing, from which the energies are extrapolated to none. r²SCAN+rVV10 (cutoff 570 eV) chose the structures. PBEsol (510 eV) and rev-vdW-DF2 (510 eV) relaxed those again wherever they give a value, with no wider search. All are on r²SCAN+rVV10's lattice. HSE06+D3(BJ) (510 eV) gives single points on r²SCAN+rVV10's structures. In the DFT code each final energy had a search for lower electronic states with collinear spins, which doesn't try every magnetic order. There is no spin–orbit, zero-point or thermal term, and no vibrations were calculated. The free atom is in each method's lowest state, which needn't be the real atom's.", "search": "The learned potentials PET-MAD-S v1.6.0 and PET-OMat-S v1.0.0 (with D3) and a third one relaxed 350 random, grown and altered starts, and any that split or came within 4.3 Å of its periodic image was dropped. r²SCAN+rVV10 at 450 eV on a 1×1 k-mesh shifted off Γ began to relax 19 of their low structures, and went on with 9, of which 5 had the full settings. A potential also chose some of the relaxations' steps, but every structure here ends on DFT's own forces (at most 0.06 eV/Å, or 0.08 in the other relaxed methods).", "definitions": "A cluster is heaped if an atom sits on top of others, or stands over 1.2 Å above one and clearly further from the slab, so an upright one counts. Any other is called flat, and can be tilted, puckered or even three-dimensional. Either may be a saddle. One under which a bond of the slab has parted counts apart, as reacted. Reactions, alloying and defects weren't searched for. But for their difference, the energies are of the lower of flat and heaped, and a positive binding is a gain.", "known_errors": "This method missed our own marks against measurements. In r²SCAN+rVV10, dimers' binding on metals had a median error of 47% (0.09 eV; always guessing the measured median gives 34%), too strong in 6 of 14, with the right sign in 10 of 11 changes over 0.1 eV. Lone atoms' binding, nearly all on metals, had a median error of 26% (0.53 eV; always guessing the measured median gives 15%), too strong in 21 of 26, with the right sign in 48 of 62 changes over 0.1 eV. Whether the flat cluster of six is the lower gave the observed wetting in 50 of 59 pairs, and wrongly said 'wets' in 9 and 'does not wet' in 0, while guessing that metals alone are wetted gets 50. No nitride, silica or passivated face was among these. A search of twice the effort from another seed, on 25 random pairs of this sort, ended over 0.1 eV lower for 8 of 129 structures and as much higher for 1 (by at most 1.2 eV, or 11% of that one's binding against free atoms). It found 6 forms that the first hadn't, and missed 3. With a denser mesh (and a metal one layer thicker) or a wider sheet, the binding per atom of 12 clusters of four against free atoms moved by at most 0.09 eV (2%). Heaped less flat moved by at most 0.11 eV (10% of its mean size), but for one case whose new search missed the lowest heap, by 2.0 eV.", "doubts": ["Some of these results are doubtful; see the notes after them."], "energies_eV": {"heaped less flat, for the whole cluster (positive if flat is lower)": {"r²SCAN+rVV10": 0.02, "PBEsol": -0.01, "rev-vdW-DF2": 0.02, "HSE06+D3(BJ)": 0.03}, "binding per atom, against lone adatoms": {"r²SCAN+rVV10": 1.13, "HSE06+D3(BJ)": 0.97}, "binding of the last atom, against a lone adatom": {"r²SCAN+rVV10": 2.26, "HSE06+D3(BJ)": 1.93}, "energy per atom over the bulk metal": {"r²SCAN+rVV10": 5.02, "PBEsol": 5.46, "rev-vdW-DF2": 5.03}, "binding per atom, against free atoms": {"r²SCAN+rVV10": 1.65, "PBEsol": 2.31, "rev-vdW-DF2": 2.13, "HSE06+D3(BJ)": 1.25}}, "agreement_on_the_sign": {"heaped less flat, for the whole cluster (positive if flat is lower)": "too close to tell, as a value is within 0.05 eV of zero", "binding per atom, against lone adatoms": "all 2 methods agree"}, "reacted_over_the_lowest_intact_in_r²SCAN+rVV10_eV": -0.81, "structures_in_r²SCAN+rVV10": {"surface_cell_ang": [[12.86, 0.0], [-2.05, 12.69]], "flat": {"shape": "a line", "raised_atoms": 0, "distances_between_neighbours_ang": [2.1], "each_atom's_nearest_in_the_slab_ang": ["F 2.75, O 2.99", "F 3.17, O 3.40"], "heights_over_the_clean_slab's_highest_atom_but_H_ang": [1.06, 1.35], "largest_move_of_a_slab_atom_but_H_ang": 0.1, "bader_charge_e": 0.13, "atoms'_Hirshfeld_moments_muB": [1.9, 2.1], "moment_of_the_cell_muB": 4.0, "highest_filled_and_lowest_empty_level_on_the_mesh_from_the_vacuum_eV": [-4.93, -4.07], "binding_within_the_cluster_lifted_off_and_frozen_eV": 2.8, "binding_of_that_frozen_cluster_to_the_slab_eV": 0.49, "distance_to_its_periodic_image_ang": 10.8, "atoms_from_its_middle_ang": ["Ru -1.04 0.00 -0.15", "Ru 1.04 0.00 0.15"], "nearest_slab_atoms_ang": ["F -3.58 -0.19 -1.19", "O -2.11 1.30 -2.62", "F 1.95 2.42 -1.69"]}, "heaped": {"shape": "a line", "raised_atoms": 1, "distances_between_neighbours_ang": [2.1], "each_atom's_nearest_in_the_slab_ang": ["F 3.49", "O 2.60"], "heights_over_the_clean_slab's_highest_atom_but_H_ang": [1.93, 0.6], "largest_move_of_a_slab_atom_but_H_ang": 0.11, "bader_charge_e": 0.11, "atoms'_Hirshfeld_moments_muB": [2.2, 1.8], "moment_of_the_cell_muB": 4.0, "highest_filled_and_lowest_empty_level_on_the_mesh_from_the_vacuum_eV": [-4.89, -4.05], "binding_within_the_cluster_lifted_off_and_frozen_eV": 2.8, "binding_of_that_frozen_cluster_to_the_slab_eV": 0.47, "distance_to_its_periodic_image_ang": 11.7, "atoms_from_its_middle_ang": ["Ru 0.64 -0.50 0.66", "Ru -0.64 0.50 -0.66"], "nearest_slab_atoms_ang": ["O -2.06 1.39 -2.65", "F -3.63 -0.07 -1.26", "O 0.37 1.56 -3.67"]}, "reacted": {"shape": "a line", "distances_between_neighbours_ang": [2.06], "each_atom's_nearest_in_the_slab_ang": ["F 2.31", "F 1.86"], "heights_over_the_clean_slab's_highest_atom_but_H_ang": [0.34, 0.41], "slab_bonds_parted": {"F–Si": 1}, "largest_move_of_a_slab_atom_but_H_ang": 2.57, "bader_charge_e": 0.61, "atoms'_Hirshfeld_moments_muB": [-0.1, 0.1], "moment_of_the_cell_muB": 0.0, "highest_filled_and_lowest_empty_level_on_the_mesh_from_the_vacuum_eV": [-5.63, -4.35], "distance_to_its_periodic_image_ang": 11.0, "atoms_from_its_middle_ang": ["Ru 0.93 -0.43 -0.04", "Ru -0.93 0.43 0.04"], "nearest_slab_atoms_ang": ["F -2.41 1.10 0.95", "F 2.86 0.80 -0.38", "Si -0.79 -0.32 -2.17", "O 0.11 -1.70 -2.39", "F 2.82 -2.88 -0.87", "O -2.27 -0.74 -2.79", "Si 3.08 1.39 -1.87"]}}, "states_in_HSE06+D3(BJ)": {"flat": {"moment_of_the_cell_muB": 4.0, "highest_filled_and_lowest_empty_level_on_the_mesh_from_the_vacuum_eV": [-4.93, -3.45]}, "heaped": {"moment_of_the_cell_muB": 4.0, "highest_filled_and_lowest_empty_level_on_the_mesh_from_the_vacuum_eV": [-4.88, -3.44]}, "clean slab": {"band_edges_from_the_vacuum_on_a_2x2_mesh_through_Gamma_eV": [-10.29, -2.06]}, "D3's_part_of_heaped_less_flat_which_can_jump_with_coordination_eV": 0.01}, "lone_adatom": {"binding_against_the_free_atom_eV": {"r²SCAN+rVV10": 0.52, "HSE06+D3(BJ)": 0.29}, "in_r²SCAN+rVV10": {"each_atom's_nearest_in_the_slab_ang": ["F 2.11, O 2.20, Si 2.29"], "heights_over_the_clean_slab's_highest_atom_but_H_ang": [-0.45], "largest_move_of_a_slab_atom_but_H_ang": 0.85, "bader_charge_e": 0.16, "atoms'_Hirshfeld_moments_muB": [1.9], "moment_of_the_cell_muB": 2.0, "highest_filled_and_lowest_empty_level_on_the_mesh_from_the_vacuum_eV": [-5.41, -3.8]}}, "free_atom's_unpaired_electrons": {"r²SCAN+rVV10": 4.0, "PBEsol": 4.0, "rev-vdW-DF2": 4.0, "HSE06+D3(BJ)": 4.0}, "bulk_metal_cohesive_energy_eV": {"r²SCAN+rVV10": 6.67, "PBEsol": 7.77, "rev-vdW-DF2": 7.16}, "clean_slab_in_r²SCAN+rVV10": {"band_edges_from_the_vacuum_on_a_2x2_mesh_through_Gamma_eV": [-9.39, -2.32]}, "notes_on_the_results": {"doubts": ["With 2 Ru a reacted structure lies lower in r²SCAN+rVV10, so the intact ones that the energies use are only metastable."]}, "run_times": ["relaxations with a learned potential, and not DFT, 6 runs (105 to 106 atoms): 1 to 14 s each on one shared H100.", "search for a cluster's structures on the learned potential PET-MAD-S v1.6.0, 2 runs (105 to 106 atoms): 323 to 610 s each on 8 vCPUs (AMD EPYC).", "search for a cluster's structures on the learned potential PET-OMat-S v1.0.0, 2 runs (105 to 106 atoms): 371 to 1,202 s each on 8 vCPUs (AMD EPYC).", "r²SCAN+rVV10 points of a first look at a cluster, in the DFT code, 12 runs (105 to 106 atoms): 240 to 1,827 s each on 8 vCPUs (AMD EPYC, Intel Xeon).", "r²SCAN+rVV10 points of a first look at a cluster (first steps chosen on PET-MAD-S v1.6.0, corrected to them), in the DFT code, 7 runs (105 to 106 atoms): 372 to 881 s each on 8 vCPUs (AMD EPYC).", "r²SCAN+rVV10 points of a first look at a cluster (first steps chosen on PET-OMat-S v1.0.0, corrected to them), in the DFT code, 8 runs (105 to 106 atoms): 286 to 1,878 s each on 8 vCPUs (AMD EPYC, Intel Xeon).", "r²SCAN+rVV10 points that relax a cluster, in the DFT code, 10 runs (105 to 106 atoms): 187 to 801 s each on 8 vCPUs (AMD EPYC).", "r²SCAN+rVV10 points that relax a cluster (first steps chosen on PET-MAD-S v1.6.0, corrected to them), in the DFT code, 2 runs (105 to 106 atoms): 548 to 888 s each on 8 vCPUs (AMD EPYC).", "r²SCAN+rVV10 points that relax a cluster (first steps chosen on PET-OMat-S v1.0.0, corrected to them), in the DFT code (106 atoms): 170 s on 8 vCPUs (AMD EPYC).", "r²SCAN+rVV10 points that relax a cluster, with the search for lower states (first steps chosen on PET-MAD-S v1.6.0, corrected to them), in the DFT code (106 atoms): 2,715 s on 16 vCPUs (Intel Xeon).", "r²SCAN+rVV10 points that relax a cluster, with the search for lower states, in the DFT code, 4 runs (105 to 106 atoms): 862 to 2,058 s each on 16 vCPUs (AMD EPYC, Intel Xeon).", "r²SCAN+rVV10 points that relax a cluster, with the search for lower states (first steps chosen on PET-OMat-S v1.0.0, corrected to them), in the DFT code (106 atoms): 2,437 s on 16 vCPUs (AMD EPYC).", "PBEsol points that relax a cluster, with the search for lower states (first steps chosen on PET-MAD-S v1.6.0, corrected to them), in the DFT code (106 atoms): 213 s on 16 vCPUs (AMD EPYC).", "rev-vdW-DF2 points that relax a cluster, with the search for lower states (first steps chosen on PET-MAD-S v1.6.0, corrected to them), in the DFT code (106 atoms): 442 s on 16 vCPUs (Intel Xeon).", "HSE06+D3(BJ) single point of a cluster on its slab, with the search for lower states, in the DFT code, 3 runs (105 to 106 atoms): 67 to 311 s each on one H200.", "r²SCAN+rVV10 single points of a cluster lifted off its slab, with the search for lower states, in the DFT code, 2 runs (2 atoms): 150 to 166 s each on 8 vCPUs (AMD EPYC).", "PBEsol points that relax a cluster, with the search for lower states, in the DFT code, 2 runs (105 to 106 atoms): 251 to 726 s each on 16 vCPUs (AMD EPYC).", "rev-vdW-DF2 points that relax a cluster, with the search for lower states, in the DFT code, 3 runs (105 to 106 atoms): 154 to 910 s each on 16 vCPUs (AMD EPYC).", "r²SCAN+rVV10 relaxation of a clean slab (104 atoms): 128 s on 16 vCPUs (AMD EPYC).", "test of whether clusters break a slab's bonds, on the learned potential PET-MAD-S v1.6.0 (108 atoms): 424 s on 4 vCPUs (AMD EPYC).", "test of whether clusters break a slab's bonds, on the learned potential PET-OMat-S v1.0.0 (108 atoms): 344 s on 4 vCPUs (AMD EPYC).", "drawing of a cluster's random starts, 14 runs (105 to 110 atoms): 1 to 3 s each on 4 vCPUs (AMD EPYC).", "PBEsol relaxation of a clean slab, 2 runs (104 atoms): 28 to 77 s each on 16 vCPUs (AMD EPYC).", "rev-vdW-DF2 relaxation of a clean slab, 2 runs (104 atoms): 52 to 108 s each on 16 vCPUs (AMD EPYC).", "r²SCAN+rVV10 single point of a clean slab, with the search for lower states, in the DFT code (104 atoms): 101 s on 16 vCPUs (AMD EPYC).", "r²SCAN+rVV10 states of a free atom in the DFT code (1 atoms): 60 s on 8 vCPUs (AMD EPYC).", "r²SCAN+rVV10 relaxation of a bulk metal in the DFT code (2 atoms): 21 s on 8 vCPUs (AMD EPYC).", "r²SCAN+rVV10 single point of a clean slab, for its band edges, in the DFT code (104 atoms): 9 s on one H200.", "PBEsol single point of a clean slab, with the search for lower states, in the DFT code (104 atoms): 59 s on 16 vCPUs (AMD EPYC).", "PBEsol states of a free atom in the DFT code (1 atoms): 14 s on 8 vCPUs (AMD EPYC).", "PBEsol relaxation of a bulk metal in the DFT code (2 atoms): 10 s on 8 vCPUs (AMD EPYC).", "rev-vdW-DF2 single point of a clean slab, with the search for lower states, in the DFT code (104 atoms): 75 s on 16 vCPUs (AMD EPYC).", "rev-vdW-DF2 states of a free atom in the DFT code (1 atoms): 30 s on 8 vCPUs (AMD EPYC).", "rev-vdW-DF2 relaxation of a bulk metal in the DFT code (2 atoms): 11 s on 8 vCPUs (AMD EPYC).", "HSE06+D3(BJ) single point of a clean slab, with the search for lower states, in the DFT code (104 atoms): 43 s on one H200.", "HSE06+D3(BJ) states of a free atom in the DFT code (1 atoms): 48 s on 8 vCPUs (AMD EPYC).", "HSE06+D3(BJ) single point of a clean slab, for its band edges, in the DFT code (104 atoms): 10 s on one H100."]}